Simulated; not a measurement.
{"formula": "La4Pd12Si", "space_group": "Im-3m", "property": "Bader charges", "method": {"name": "r²SCAN, with Bader's analysis of the density", "program": "our DFT code", "known_error": "In our tests on over 100 crystals, our DFT code's and VASP's mean charges of an element differed by 0.01 e in the median, and by about 0.3 e at most, in perchlorates, where our DFT code's match a calculation with all the electrons."}, "notes": ["Sites are numbered by element in the order of the structure's list, and are given only where an element's atoms differ by 0.05 e or more.", "A Bader charge is not an oxidation state: in a salt it's usually smaller, and in an alloy it also counts how the atoms share the space.", "Our own script averages the atoms' charges, and gives any maximum of the density on a bond between two like atoms of a non-metal or metalloid to those atoms.", "Electrons between the atoms, as in an electride, count as an atom's unless the density has a maximum there."], "structure": {"cell": {"a": 8.574}, "sites": [["La", "8c", 0.25, 0.25, 0.25], ["Pd", "12d", 0.25, 0, 0.5], ["Pd", "12e", 0.2814, 0, 0], ["Si", "2a", 0, 0, 0]], "relaxed_in": "r²SCAN", "starting_structure": "a guess, made by putting other elements into another crystal's structure, and relaxing or resizing it with learned potentials"}, "values": {"mean_charges_e": {"La": 1.55, "Pd": -0.57, "Si": 0.66}, "charges_of_unlike_sites_e": {"Pd1": -0.5, "Pd2": -0.64}, "mean_basin_volumes_Å3": {"La": 18.8, "Pd": 19.0, "Si": 11.8}}, "ground_state": {"method": "r²SCAN", "program": "our DFT code", "energy_above_hull_meV_per_atom": 0, "magnetic_order": "none"}, "run_times": {"this_property": ["Our DFT code, r²SCAN single point with Bader charges (17 atoms, 9×9×9 k-mesh): 18 s on 16 vCPUs (Intel Xeon)."]}}